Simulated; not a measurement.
{"property": "segregation of a dopant, solute or vacancy to a planar fault", "host": "IrAl", "host_structure": "B2", "fault": "antiphase boundary on (1 1 0), with a shift of 1/2[1 -1 1]", "guest": "V on a site of Al", "series": ["Guests on sites of Al at the antiphase boundary on (1 1 0), with a shift of 1/2[1 -1 1] in B2 IrAl"], "definition": "A segregation energy is that of the cell with the guest at a site, less that with it at the reference, 11.7 Å from the fault's middle. A negative one means that the fault binds the guest. As the clean fault relaxed, its two sides moved 0.7 Å sideways from the ideal structure's.", "method": "r²SCAN, with plane waves and PAW, in a fixed periodic cell of 132 sites, in which the faults lie 23 Å apart and the guest 8.5 Å from its images. The learned potential PET-MAD, which knows no charge, relaxed 15 starts, with the guest or its neighbours pushed off each site. r²SCAN relaxed every atom, from each ideal site, keeping each start's symmetry. The plane waves faded out smoothly about a cutoff of 570 eV, with Gaussian smearing of 0.2 eV, and energies are taken to zero width. It was relaxed on 3×3×1 k-points, and its energy is on 9×8×2. The DFT code's search for lower electronic states ran on each final structure, on the coarser mesh, and included magnetic ones. PBEsol and RPBE repeated the main sites as single points on r²SCAN's structures, at 360 and 360 eV. The structures were scaled by 0.999 for PBEsol and 1.013 for RPBE, which brings the pure host to that functional's own volume. There is no spin–orbit coupling, and no vibration or temperature. Neighbours are listed out to 3.16 Å, or to 1.22 times the nearest one's distance if that is more. The ideal sites, and any forms of the potential's, were relaxed both from a moment of 2 μB on the guest and from none.", "known_errors": "These segregation energies haven't been checked against measurements. Wider or longer cells, or denser k-meshes, moved the energies of ten substitutional solutes in nonmagnetic elemental metals by 0.005 eV (5%) on average, and at most by 0.02. Larger cells weren't tried in compounds. A search with three times the starts and no symmetry changed one of 13 cases drawn at random, none of them an interstitial, by over 0.01 eV. That was Ni in TiN, by 0.06, which can leave its site in several directions. A metal's expansion is an estimate, corrected by the finer mesh's stress and a guessed stiffness, and can differ by 0.05 Å from its relaxed structure's.", "doubts": ["Some of these results are doubtful; see the notes after them."], "segregation_energy_on_the_site_nearest_the_fault's_middle_eV": {"r2SCAN": -0.269, "PBEsol": -0.628, "RPBE": -0.492}, "agreement": "The methods agree on the sign. They span 0.359, or 78% of their mean size.", "sites": [{"height_ang": 1.06, "segregation_energy_eV": {"r2SCAN": -0.269, "PBEsol": -0.628, "RPBE": -0.492}, "r2SCAN": {"without_the_guest": {"neighbours_ang": "1 Ir at 2.554, 2 Ir at 2.563, 2 Ir at 2.625, 2 Ir at 2.670, 2 Al at 2.826, 1 Al at 2.950, 2 Al at 2.994, 1 Al at 3.061", "bader_charge_e": 2.23}, "neighbours_ang": "1 Ir at 2.482, 2 Ir at 2.502, 2 Ir at 2.619, 2 Ir at 2.675, 2 Al at 2.842, 2 Al at 3.006, 1 Al at 3.012, 1 Al at 3.074", "move_off_the_site_ang": 0.04, "bader_charge_e": 1.35, "segregation_on_the_coarser_mesh_eV": -0.327}}, {"height_ang": 3.19, "segregation_energy_eV": {"r2SCAN": -0.164, "PBEsol": -0.511, "RPBE": -0.391}, "r2SCAN": {"without_the_guest": {"neighbours_ang": "2 Ir at 2.535, 2 Ir at 2.590, 2 Ir at 2.597, 2 Ir at 2.641, 1 Al at 2.950, 2 Al at 2.994, 1 Al at 2.999, 1 Al at 3.018, 1 Al at 3.061", "bader_charge_e": 2.32}, "neighbours_ang": "2 Ir at 2.482, 2 Ir at 2.577, 2 Ir at 2.585, 2 Ir at 2.677, 1 Al at 2.953, 2 Al at 3.011, 2 Al at 3.035, 1 Al at 3.064", "move_off_the_site_ang": 0.05, "bader_charge_e": 1.39, "segregation_on_the_coarser_mesh_eV": -0.208}}, {"height_ang": 5.33, "segregation_energy_eV": {"r2SCAN": 0.114}, "r2SCAN": {"without_the_guest": {"neighbours_ang": "2 Ir at 2.547, 4 Ir at 2.593, 2 Ir at 2.616, 3 Al at 2.993, 1 Al at 2.999, 1 Al at 3.005, 1 Al at 3.018", "bader_charge_e": 2.33}, "neighbours_ang": "2 Ir at 2.571, 2 Ir at 2.614, 2 Ir at 2.618, 2 Ir at 2.646, 1 Al at 2.973, 2 Al at 2.980, 1 Al at 2.988, 1 Al at 2.993, 1 Al at 3.002", "move_off_the_site_ang": 0.0, "bader_charge_e": 1.26, "moment_muB": 1.63, "segregation_on_the_coarser_mesh_eV": 0.112}}, {"height_ang": 9.57, "segregation_energy_eV": {"r2SCAN": 0.01}, "r2SCAN": {"without_the_guest": {"neighbours_ang": "2 Ir at 2.579, 6 Ir at 2.593, 4 Al at 2.994, 2 Al at 3.000", "bader_charge_e": 2.33}, "neighbours_ang": "2 Ir at 2.609, 4 Ir at 2.622, 2 Ir at 2.628, 4 Al at 2.976, 2 Al at 2.982", "move_off_the_site_ang": 0.0, "bader_charge_e": 1.22, "moment_muB": 1.76, "segregation_on_the_coarser_mesh_eV": 0.014}}, {"height_ang": 11.69, "role": "the reference", "stands_at_eV": 0.0, "r2SCAN": {"without_the_guest": {"neighbours_ang": "4 Ir at 2.588, 4 Ir at 2.593, 4 Al at 2.993, 2 Al at 2.998", "bader_charge_e": 2.33}, "neighbours_ang": "8 Ir at 2.621, 4 Al at 2.976, 2 Al at 2.980", "move_off_the_site_ang": 0.0, "bader_charge_e": 1.22, "moment_muB": 1.77}}], "relaxation_volume_at_the_reference_from_the_cell's_pressure_r2SCAN_ang3": 1.8, "clean_fault_r2SCAN": {"energy_mJ_per_m2": 576, "expansion_along_the_normal_ang": 0.19, "volume_for_each_site_ang3": 13.52}, "perfect_crystal_r2SCAN": {"space_group": "Pm-3m (221)", "unstrained_cell_to_which_the_indices_refer": {"a_ang": 2.994, "b_ang": 2.994, "c_ang": 2.994, "alpha": 90.0, "beta": 90.0, "gamma": 90.0}, "bulk_modulus_at_fixed_shape_and_sites_GPa": 250}, "structures_r2SCAN": {"about": "The atoms are those nearest the guest, in Å from it, with z along the fault's normal.", "cell_ang": [[0.0, 8.467, 0.0], [-8.981, 0.0, 0.0], [-1.497, 0.723, 23.471]], "at_a_height_of_1.06_ang": ["V 0.000 0.000 0.000", "Ir -0.004 1.141 -2.204", "Ir -1.469 -2.019 0.123", "Ir 1.476 -2.019 0.122", "Ir -1.475 2.159 0.118", "Ir 1.480 2.159 0.119", "Ir -1.489 -0.031 2.221", "Ir 1.491 -0.031 2.222", "Al 1.520 -0.935 -2.210", "Al -1.523 -0.937 -2.210", "Al -3.003 0.040 0.022", "Al 3.006 0.040 0.022", "Al 0.002 2.084 2.175", "Al 0.002 -2.160 2.187", "Ir -0.002 -3.083 -2.267", "Ir 3.006 1.156 -2.271", "Ir -3.007 1.156 -2.272", "Al 0.002 -4.208 0.022", "Al -2.997 2.081 2.162", "Al 1.507 3.315 -2.179", "Al 2.998 2.081 2.162", "Al -1.509 3.315 -2.178", "Al -2.995 -2.154 2.164", "Al 2.998 -2.153 2.164", "Al 0.001 -0.052 4.298", "Ir -0.001 -0.843 -4.379", "Al 1.500 1.264 -4.303", "Al -1.503 1.264 -4.306"], "at_the_reference": ["V 0.000 0.000 0.000", "Ir 1.514 -0.002 2.137", "Ir -1.514 0.002 -2.137", "Ir -1.515 -0.002 2.137", "Ir 1.515 0.002 -2.137", "Ir 1.515 -2.140 0.000", "Ir 1.515 2.140 0.000", "Ir -1.515 -2.140 0.000", "Ir -1.515 2.140 0.000", "Al 2.975 0.000 0.000", "Al -2.975 0.000 0.000", "Al 0.001 -2.101 -2.108", "Al -0.001 2.101 2.108", "Al -0.001 -2.107 2.108", "Al 0.001 2.107 -2.108", "Al 0.000 4.234 0.000", "Al 2.994 2.116 2.124", "Al -2.994 -2.116 -2.124", "Al 2.995 -2.116 -2.124", "Al -2.995 2.116 2.124", "Al 2.994 -2.121 2.124", "Al -2.994 2.121 -2.124", "Al 2.995 2.121 -2.124", "Al -2.995 -2.121 2.124", "Al -0.001 -0.007 4.247", "Al 0.001 0.007 -4.247"]}, "notes_on_the_results": {"doubts": ["The guest's moment differs by over 1 μB between sites, so their energies are of unlike magnetic states."]}, "run_times": ["r²SCAN relaxation of the perfect crystal, in the DFT code (2 atoms): 17 s on 8 vCPUs (AMD EPYC).", "a search of a boundary's structures on the learned potential PET-MAD (22 atoms): 32 s on 16 vCPUs (AMD EPYC).", "r²SCAN relaxation of a fault, with single points of it and of the perfect crystal, in the DFT code (22 atoms): 722 s on 16 vCPUs (AMD EPYC).", "a search of a guest's sites and forms on the learned potential PET-MAD (132 atoms): 61 s on 16 vCPUs (AMD EPYC).", "r²SCAN runs of the wide cell without a guest, in the DFT code, 2 runs (132 atoms): 468 to 1,190 s each on 16 vCPUs (Intel Xeon, Intel Xeon 6975P-C).", "r²SCAN relaxation and single point of a guest at one site, in the DFT code, 4 runs (132 atoms): 899 to 2,163 s each on 32 vCPUs (AMD EPYC, Intel Xeon).", "r²SCAN relaxation and single point of a guest at one site, in the DFT code, 6 runs (132 atoms): 70 to 242 s each on one H100.", "PBEsol search for the perfect crystal's volume, in the DFT code (2 atoms): 5 s on 8 vCPUs (AMD EPYC).", "PBEsol single points on r²SCAN's structures, in the DFT code, 3 runs (132 atoms): 722 to 1,579 s each on 16 vCPUs (AMD EPYC, AMD EPYC 9755, Intel Xeon).", "RPBE search for the perfect crystal's volume, in the DFT code (2 atoms): 6 s on 8 vCPUs (AMD EPYC).", "RPBE single points on r²SCAN's structures, in the DFT code, 3 runs (132 atoms): 698 to 1,984 s each on 16 vCPUs (AMD EPYC 9755, Intel Xeon, Intel Xeon 6975P-C)."]}